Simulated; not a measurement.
{"series": "Adsorption of AlMe2Cl on TiN(111), beyond DFT", "what_changes": "how the surface is ended", "about": "These values are gathered from the members' own records, and the series may have further members that aren't given here. A pair of members is compared in the methods that have both. The methods disagree on it if two put it in opposite orders, each by more than any stated margin, and it's otherwise too close to tell if one is within that margin. Signs are counted likewise. A percentage is null where the mean size is within the margin. Agreement between methods doesn't show that they're right.", "quantities": [{"quantity": "adsorption energy, in eV", "methods_and_checks": ["Plane-wave PAW DFT, with one adsorbate in a periodic slab's cell. A learned potential proposed the poses, r²SCAN+rVV10 relaxed the best, and the other functionals took its lowest structure, which they relaxed again on metals and left as it was elsewhere, so another form may be lower in them. Each value is for the lowest structure found in which the adsorbate stays whole, counted from the clean slab and the free adsorbate, and is negative for binding. A member that reacted in every start, or in effect in its lowest structure, is missing. Reactions weren't searched for and no barrier was calculated, so a member with no remark on a lower product may be only metastable too. Members can also differ in their cell, as each one's coverage shows, and unlike surfaces in their slab's thickness and in how fully they're ended. The methods beyond DFT are single points on r²SCAN+rVV10's structures. The RPA takes the whole slab and PBEsol's orbitals, and rSE adds renormalised single excitations. A CCSD(T)-corrected value is RPA+rSE's on the slab, or failing that r²SCAN+rVV10's, plus CCSD(T)'s difference from it on a capped cluster."], "members": [{"member": "TiN(111), with a full layer of NH in the places of the next N", "note": "1.1 per nm²; Al bonded to the surface's N at 1.93 Å, hydrogen-bonded, with 1 N–H bond of the slab opened; counted from the monomer, though its vapour can be largely dimers; in r²SCAN+rVV10 its class is unchecked against measurements; in RPA its class is unchecked against measurements", "RPA": -1.24, "r²SCAN+rVV10": -1.5, "rev-vdW-DF2": -1.28, "vdW-DF2": -0.93}, {"member": "TiN(111), with a full layer of O in the places of the next N", "note": "1.1 per nm²; Cl bonded to the surface's Ti at 2.29 Å, with 1 Al–Cl bond much stretched, with 3 Ti–N bonds of the slab opened; counted from the monomer, though its vapour can be largely dimers; in r²SCAN+rVV10 its class is unchecked against measurements; its own record has a doubt; in RPA its class is unchecked against measurements", "RPA": -1.31}, {"member": "TiN(111), with a full layer of O in the places of the next N, and H on one O in three", "note": "1.1 per nm²; Al bonded to the surface's O at 1.87 Å, hydrogen-bonded; counted from the monomer, though its vapour can be largely dimers; in r²SCAN+rVV10 its class is unchecked against measurements; in RPA its class is unchecked against measurements", "RPA": -1.71, "r²SCAN+rVV10": -1.97, "rev-vdW-DF2": -1.74, "vdW-DF2": -1.49}]}]}